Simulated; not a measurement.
{"formula": "Sc3Ru3SiSb2", "space_group": "P-62m", "property": "orbital make-up of the electronic states", "method": {"name": "r²SCAN, with Löwdin's projections of the states", "program": "our DFT code", "known_error": "In our tests on 61 crystals, our DFT code and VASP agreed within 0.05 eV on a centre and 1 point on a share nine times in ten, but another choice of orbitals often changes a share by 10 to 60% of itself, and typically moves a centre by 0.1 eV, or by 0.3 for an early metal's d and 0.7 for a metal's p."}, "notes": ["Our DFT code projects the states on free atoms' orbitals, made orthogonal by Löwdin's method, and our own script averages over energy, so counts and shares are approximate.", "A shell's centre is the mean energy of the middle 80% of its filled states, over all its element's atoms, and its marks are the means around their 10% and 90% points. Its count includes its share of the bonds, so a formally empty shell has one too.", "Energies are from the Fermi level, and states are counted down to −12 eV, or −17 for Sc 3d, Si 3p, Sb 5s and Sb 5p. A shell may have gaps between its marks, so its centre is a mean and needn't be a level. Weight in a distant band can pull a mark far out, and the centre too.", "Densities of states are of both spins, and are converged to about 5%, except beside narrow peaks and in dips. Those at the Fermi level are averaged over about 0.1 eV, so beside a steep edge they take in its tail.", "The rest of the states lies in shells that aren't named, such as most elements' outer s, or in no orbital, as between the atoms. Most metals' empty p shells aren't projected on, so their neighbours' counts and shares take in part of that weight.", "The d shell of Sc is wide enough to take in part of the neighbours' states, so its weight in the filled states and at the Fermi level can be too high.", "These states are calculated without spin–orbit coupling, which would split Sb 5p."], "values": {"filled_shells": {"Sc 3d": {"electrons_per_atom": 1.9, "centre_eV": -2.46, "lower_mark_eV": -6.4, "upper_mark_eV": -0.7}, "Ru 4d": {"electrons_per_atom": 7.5, "centre_eV": -2.36, "lower_mark_eV": -4.6, "upper_mark_eV": -0.9}, "Si 3p": {"electrons_per_atom": 2.8, "centre_eV": -3.99, "lower_mark_eV": -5.5, "upper_mark_eV": -1.6}, "Sb 5s": {"electrons_per_atom": 1.5, "centre_eV": -10.42, "lower_mark_eV": -11.2, "upper_mark_eV": -7.8}, "Sb 5p": {"electrons_per_atom": 3.8, "centre_eV": -3.69, "lower_mark_eV": -5.5, "upper_mark_eV": -1.3}}, "states_at_the_fermi_level_per_eV_per_atom": 0.28, "mean_states_per_eV_per_atom_in_ranges_from_the_fermi_level": {"−1.5 to 0 eV": 0.75, "−0.3 to 0 eV": 0.39, "0 to 0.3 eV": 0.26, "0 to 1.5 eV": 0.54}, "shares_at_the_fermi_level_percent": {"Ru 4d": 55, "Sc 3d": 25, "Sb 5p": 7, "Si 3p": 4, "the rest": 8}, "states_at_the_fermi_level_per_eV_per_atom_of_its_element": {"Sc 3d": 0.21, "Ru 4d": 0.47, "Si 3p": 0.11, "Sb 5s": 0.004, "Sb 5p": 0.089}}, "structure": {"cell": {"a": 7.013, "c": 3.719}, "sites": [["Sc", "3f", 0.3844, 0, 0], ["Ru", "3g", 0.7679, 0, 0.5], ["Si", "1a", 0, 0, 0], ["Sb", "2d", "1/3", "2/3", 0.5]], "relaxed_in": "r²SCAN", "starting_structure": "a guess, made by putting other elements into another crystal's structure, and relaxing or resizing it with learned potentials"}, "ground_state": {"method": "r²SCAN", "program": "our DFT code", "energy_above_hull_meV_per_atom": 0, "magnetic_order": "none"}, "notes_on_the_results": {"notes": ["Within 1.5 eV of the Fermi level the density of states, per eV and atom and averaged over about 0.1 eV, is highest (1.46) at −1.35 eV. It stays above half of that from −2.73 to −0.93 eV, which reaches beyond those 1.5 eV. Within 1.5 eV of the Fermi level it is lowest (0.25) at +0.15 eV."]}, "run_times": {"this_property": ["Our DFT code, r²SCAN single point with density of states (9 atoms, 360 k-points, 2,178-point k-mesh for the density of states): 18 s on 16 vCPUs (AMD EPYC)."]}}